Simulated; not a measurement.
{"property": "nucleation of a metal on a surface: a small cluster, flat against heaped", "metal": "Nb", "atoms": 3, "substrate": "monolayer WSe₂", "series": ["Nb clusters on monolayer WSe₂, by the number of atoms", "Clusters of 3 atoms on monolayer WSe₂, by the metal", "Clusters of 3 Nb atoms, by the substrate"], "slab": "It's one free-standing layer. Its cell has 48 atoms.", "method": "Plane-wave PAW DFT, with a dipole correction, a 2×2 k-mesh and 0.03 eV of Gaussian smearing, from which the energies are extrapolated to none. r²SCAN+rVV10 (cutoff 450 eV) chose the structures. PBEsol (420 eV) and rev-vdW-DF2 (420 eV) relaxed those again wherever they give a value, with no wider search. Each of these has its own lattice constant. In the DFT code each final energy had a search for lower electronic states with collinear spins, which doesn't try every magnetic order. There is no spin–orbit, zero-point or thermal term, and no vibrations were calculated. The free atom is in each method's lowest state, which needn't be the real atom's.", "search": "The learned potentials PET-MAD-S v1.6.0 and PET-OMat-S v1.0.0 (with D3) and a third one relaxed 370 random, grown and altered starts, and any that split or came within 4.3 Å of its periodic image was dropped. r²SCAN+rVV10 at 450 eV on a 1×1 k-mesh shifted off Γ began to relax 17 of their low structures, and went on with 7, of which 2 had the full settings. A potential also chose some of the relaxations' steps, but every structure here ends on DFT's own forces (at most 0.06 eV/Å, or 0.08 in the other relaxed methods).", "definitions": "A cluster is heaped if an atom sits on top of others, or stands over 1.2 Å above one and clearly further from the slab, so an upright one counts. Any other is called flat, and can be tilted, puckered or even three-dimensional. Either may be a saddle. One under which a bond of the slab has parted counts apart, as reacted. Reactions, alloying and defects weren't searched for. But for their difference, the energies are of the lower of flat and heaped, and a positive binding is a gain.", "known_errors": "This method missed our own marks against measurements. In r²SCAN+rVV10, dimers' binding on metals had a median error of 47% (0.09 eV; always guessing the measured median gives 34%), too strong in 6 of 14, with the right sign in 10 of 11 changes over 0.1 eV. Lone atoms' binding, nearly all on metals, had a median error of 26% (0.53 eV; always guessing the measured median gives 15%), too strong in 21 of 26, with the right sign in 48 of 62 changes over 0.1 eV. Whether the flat cluster of six is the lower gave the observed wetting in 50 of 59 pairs, and wrongly said 'wets' in 9 and 'does not wet' in 0, while guessing that metals alone are wetted gets 50. No nitride, silica or passivated face was among these. A search of twice the effort from another seed, on 25 random pairs of this sort, ended over 0.1 eV lower for 8 of 129 structures and as much higher for 1 (by at most 1.2 eV, or 11% of that one's binding against free atoms). It found 6 forms that the first hadn't, and missed 3. With a denser mesh (and a metal one layer thicker) or a wider sheet, the binding per atom of 12 clusters of four against free atoms moved by at most 0.09 eV (2%). Heaped less flat moved by at most 0.11 eV (10% of its mean size), but for one case whose new search missed the lowest heap, by 2.0 eV.", "doubts": ["Some of these results are doubtful; see the notes after them."], "energies_eV": {"heaped less flat, for the whole cluster (positive if flat is lower)": {"r²SCAN+rVV10": 0.58}, "binding per atom, against lone adatoms": {"r²SCAN+rVV10": 1.73}, "binding of the last atom, against a lone adatom": {"r²SCAN+rVV10": 3.2}, "energy per atom over the bulk metal": {"r²SCAN+rVV10": 3.35, "PBEsol": 3.27, "rev-vdW-DF2": 3.24}, "binding per atom, against free atoms": {"r²SCAN+rVV10": 3.41, "PBEsol": 4.43, "rev-vdW-DF2": 4.1}}, "agreement_on_the_sign": {"binding per atom, against lone adatoms": "all 3 methods agree"}, "changes_of_form": ["In PBEsol the heaped cluster became flat.", "In rev-vdW-DF2 the heaped cluster became flat."], "structures_in_r²SCAN+rVV10": {"surface_cell_ang": [[13.2, 0.0], [6.6, 11.43]], "flat": {"shape": "planar", "raised_atoms": 0, "distances_between_neighbours_ang": [2.46, 2.46, 2.46], "each_atom's_nearest_in_the_slab_ang": ["Se 2.53, Se 2.54", "Se 2.53, Se 2.54", "Se 2.54, Se 2.54"], "heights_over_the_clean_slab's_highest_atom_but_H_ang": [1.85, 1.85, 1.85], "largest_move_of_a_slab_atom_but_H_ang": 0.24, "bader_charge_e": 1.62, "atoms'_Hirshfeld_moments_muB": [0.3, 0.3, 0.3], "moment_of_the_cell_muB": 1.0, "highest_filled_and_lowest_empty_level_on_the_mesh_from_the_vacuum_eV": [-3.81, -3.43], "binding_within_the_cluster_lifted_off_and_frozen_eV": 6.86, "binding_of_that_frozen_cluster_to_the_slab_eV": 3.37, "distance_to_its_periodic_image_ang": 10.7, "atoms_from_its_middle_ang": ["Nb -1.23 0.71 0.00", "Nb 0.00 -1.42 0.00", "Nb 1.23 0.71 0.00"], "nearest_slab_atoms_ang": ["Se -1.83 -1.05 -1.72", "Se 1.83 -1.05 -1.72", "Se 0.00 2.11 -1.72", "Se 0.00 -3.83 -1.83", "Se -3.32 1.91 -1.83", "Se 3.32 1.91 -1.83"]}, "heaped": {"shape": "planar", "raised_atoms": 1, "distances_between_neighbours_ang": [2.24, 2.41, 2.52], "each_atom's_nearest_in_the_slab_ang": ["Se 2.84, Se 2.92", "Se 2.58, Se 2.62, Se 2.88", "Se 3.71"], "heights_over_the_clean_slab's_highest_atom_but_H_ang": [2.39, 1.85, 3.53], "largest_move_of_a_slab_atom_but_H_ang": 0.08, "bader_charge_e": 0.82, "atoms'_Hirshfeld_moments_muB": [0.4, -0.9, -0.2], "moment_of_the_cell_muB": -1.0, "highest_filled_and_lowest_empty_level_on_the_mesh_from_the_vacuum_eV": [-3.98, -3.48], "binding_within_the_cluster_lifted_off_and_frozen_eV": 7.17, "binding_of_that_frozen_cluster_to_the_slab_eV": 2.47, "distance_to_its_periodic_image_ang": 10.9, "atoms_from_its_middle_ang": ["Nb -0.33 -1.25 -0.20", "Nb 1.11 0.61 -0.74", "Nb -0.78 0.63 0.94"], "nearest_slab_atoms_ang": ["Se -0.32 1.73 -2.58", "Se 1.38 -1.25 -2.56", "Se -1.88 -1.19 -2.58", "Se 3.07 1.68 -2.55"]}}, "lone_adatom": {"binding_against_the_free_atom_eV": {"r²SCAN+rVV10": 1.68}, "in_r²SCAN+rVV10": {"each_atom's_nearest_in_the_slab_ang": ["Se 2.54, Se 2.54, Se 2.54"], "heights_over_the_clean_slab's_highest_atom_but_H_ang": [1.59], "largest_move_of_a_slab_atom_but_H_ang": 0.15, "bader_charge_e": 0.77, "atoms'_Hirshfeld_moments_muB": [3.1], "moment_of_the_cell_muB": 5.0, "highest_filled_and_lowest_empty_level_on_the_mesh_from_the_vacuum_eV": [-3.19]}}, "free_atom's_unpaired_electrons": {"r²SCAN+rVV10": 5.0, "PBEsol": 5.0, "rev-vdW-DF2": 5.0, "HSE06+D3(BJ)": 5.0}, "bulk_metal_cohesive_energy_eV": {"r²SCAN+rVV10": 6.76, "PBEsol": 7.7, "rev-vdW-DF2": 7.34}, "clean_slab_in_r²SCAN+rVV10": {"band_edges_from_the_vacuum_on_a_3x3_mesh_through_Gamma_eV": [-5.35, -3.64]}, "other_runs": "Those of the lone adatom, the clean slab and the other references are in this pair's record of two atoms, and each smaller cluster's in its own.", "notes_on_the_results": {"doubts": ["The lone adatom is only metastable. A separate search found one that stretches or opens a bond of the surface, and is more strongly bound by 2.07 eV in r²SCAN+rVV10 (55% of its binding).", "The program questioned the state or energy of the free atom in PBEsol (fractionally_occupied_shell) and the free atom in rev-vdW-DF2 (fractionally_occupied_shell)."]}, "run_times": ["relaxations with a learned potential, and not DFT, 4 runs (51 atoms): 1 to 14 s each on one shared H100.", "search for a cluster's structures on the learned potential PET-MAD-S v1.6.0 (51 atoms): 286 s on 8 vCPUs (AMD EPYC).", "search for a cluster's structures on the learned potential PET-OMat-S v1.0.0 (51 atoms): 132 s on 8 vCPUs (Intel Xeon).", "r²SCAN+rVV10 points of a first look at a cluster, in the DFT code, 8 runs (51 atoms): 262 to 1,426 s each on 8 vCPUs (AMD EPYC, AMD EPYC 9755, Intel Xeon).", "r²SCAN+rVV10 points of a first look at a cluster (first steps chosen on PET-MAD-S v1.6.0, corrected to them), in the DFT code, 2 runs (51 atoms): 699 to 1,051 s each on 8 vCPUs (AMD EPYC 9755, Intel Xeon).", "r²SCAN+rVV10 points of a first look at a cluster (first steps chosen on PET-OMat-S v1.0.0, corrected to them), in the DFT code, 7 runs (51 atoms): 379 to 829 s each on 8 vCPUs (AMD EPYC 9755, Intel Xeon).", "r²SCAN+rVV10 points that relax a cluster (first steps chosen on PET-MAD-S v1.6.0, corrected to them), in the DFT code, 2 runs (51 atoms): 318 to 1,110 s each on 8 vCPUs (AMD EPYC 9755).", "r²SCAN+rVV10 points that relax a cluster (first steps chosen on PET-OMat-S v1.0.0, corrected to them), in the DFT code, 3 runs (51 atoms): 141 to 345 s each on 8 vCPUs (AMD EPYC).", "r²SCAN+rVV10 points that relax a cluster, in the DFT code, 2 runs (51 atoms): 244 to 1,613 s each on 8 vCPUs (AMD EPYC).", "r²SCAN+rVV10 points that relax a cluster, with the search for lower states (first steps chosen on PET-OMat-S v1.0.0, corrected to them), in the DFT code (51 atoms): 864 s on 16 vCPUs (Intel Xeon).", "r²SCAN+rVV10 points that relax a cluster, with the search for lower states, in the DFT code (51 atoms): 1,741 s on 16 vCPUs (Intel Xeon).", "PBEsol points that relax a cluster, with the search for lower states (first steps chosen on PET-OMat-S v1.0.0, corrected to them), in the DFT code (51 atoms): 464 s on 16 vCPUs (Intel Xeon).", "rev-vdW-DF2 points that relax a cluster, with the search for lower states (first steps chosen on PET-OMat-S v1.0.0, corrected to them), in the DFT code (51 atoms): 412 s on 16 vCPUs (Intel Xeon 6975P-C).", "r²SCAN+rVV10 single points of a cluster lifted off its slab, with the search for lower states, in the DFT code, 2 runs (3 atoms): 100 to 119 s each on 8 vCPUs (AMD EPYC 9755).", "PBEsol points that relax a cluster, with the search for lower states, in the DFT code (51 atoms): 1,591 s on 16 vCPUs (Intel Xeon).", "rev-vdW-DF2 points that relax a cluster, with the search for lower states, in the DFT code (51 atoms): 893 s on 16 vCPUs (Intel Xeon)."]}